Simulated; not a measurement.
{"property": "local vibrational modes of a defect", "host": "hafnon, HfSiO₄", "formula": "HfSiO4", "defect": "a vacancy of O paired with an interstitial H", "symbol": "v_O–H_i", "charge": "-1", "space_group_of_the_host": "I4_1/amd", "series": ["Local modes of an interstitial H paired with another defect, in hafnon, HfSiO₄", "Local modes of v_O–H_i in hafnon, HfSiO₄, by charge", "Local modes of v_O–H_i(-1) across hosts"], "method": "Every value is calculated by DFT, and not measured, in the plane-wave PAW program VASP 6.6.1, and is in the meta-GGA r²SCAN unless it's under another method's name. The cell has 96 sites, on the lattice of r²SCAN in our DFT code, with one mean-value k-point, a cutoff of 500 eV and the PAW files H_GW, Hf_sv_GW, O_GW_new and Si. Its charge has a uniform background, and its forces no correction for that. Each run began with a rough one in PBEsol, from neutral atoms, whose mismatch in charge can set off a BRMIX warning there. The form and spin that it starts from were the lowest at this charge in HSE06, in a search of many sites, shapes and spins in our DFT code, on an earlier build, in which this charge is stable for some Fermi levels. That leaves out states whose carrier spreads into the host's bands. Such a search misses a lower form in about 4% of cases. r²SCAN relaxed that start, and moved the light atom (H#1) by ±0.02 Å along three axes. The other force constants began as the perfect supercell's in r²SCAN, with guessed springs for new bonds. Those that a local mode needs were then calculated, by further moves along it, until at least 95% of it lay along calculated moves. That analysis is by our own code. To compare methods, the screened hybrid HSE06 and the GGAs PBEsol and RPBE were each set to relax the defect in that cell, and to move it there along the highest of those modes, up to three (only the highest of a degenerate set), allowing for a small change in their shape. All keep that one lattice. Each method's own would change its values. There is no dispersion term, spin–orbit coupling, temperature or zero-point expansion of the lattice.", "lab_check": "For modes of H, r²SCAN passed a check against 43 measured lines, mostly stretches, in Si, Ge, III–V and II–VI compounds and oxides. Taking the anharmonic fundamental where one is given, it was 3.3% off on average and 12% at worst, and its changes between defects in one host were 15% off, with the right sign in all 61 that were over 3%. Ten of those stretches have only a harmonic value, which was 5% too high on average. With the same anharmonic shifts, HSE06 was about 4% off (mostly too high), PBEsol 6% (mostly too low) and RPBE 3%. Over both H and heavier atoms, 45 isotope shifts were 4.6% off. Most of the measured lines were read in abstracts, reviews and tables, and no mode in a gap of the host's bands was among them.", "known_error": "In 95 defects in oxides, nitrides and other crystals with wide gaps, a cell of about twice this size changed local modes by 0.5% on average and 2.6% at most, but for one that relaxed otherwise. A 2×2×2 k-mesh changed those of about 120 defects by 0.2% on average and 3% at most. Harder PAW files at 950 eV changed 115 defects' modes by 0.5% on average and 7% at most. Moving every atom changed three defects' by at most 0.2%. A mode near a band's edge can count as local in one cell and not in another, and one can be missed if it's weakly localised, above all in a gap, or if it lies mostly on a displaced neighbour. Under 1,000 cm⁻¹ HSE06's values, which come from its forces, are now and then rough. ", "definitions": "A local mode here lies outside the perfect crystal's phonon bands (over 1% above their top, or in a gap and 2.5% clear of them), and has at least 30% of its kinetic energy on the light atoms and their neighbours. The defect's other atoms may have modes of their own, which are given apart, and only where they were calculated and lie over 2% above the bands. The point group is that of the atoms within about 3 Å of the defect, to 0.05 Å. Modes that it makes degenerate are given as one, at their mean, since the cell's shape and its k-points can split them, and can lower the point group too. Wavenumbers are harmonic unless they're called anharmonic, and are for each element's commonest isotope. Whether a mode shows in infrared absorption or Raman scattering isn't calculated. A light atom's force constants and own wavenumbers are with every other atom held, along its three principal axes, and aren't lines of a spectrum. Its quartiles are those of the wavenumbers among which its kinetic energy along that axis is shared once all atoms move. Inside the host's bands these are rough, since they rest mostly on the perfect crystal's force constants, and are no sharp lines. A small v is a vacancy.", "structure_in_r²SCAN": {"shape": "One H lies between the sites, with 2 Hf at 1.92 to 2.02 Å, 2 O at 2.17 to 2.18 Å and 1 Si at 2.20 Å. A 3-fold site of O is empty, 1.10 Å from the H.", "point_group": "C1", "atoms_Å": {"H#1": "0.000 0.000 0.000", "Hf#2": "1.680 0.887 -0.273", "Hf#3": "-1.304 0.832 1.304", "O#4": "-1.482 -1.268 0.961", "O#5": "0.739 1.050 1.756", "Si#6": "-1.022 1.036 -1.652", "O#7": "2.029 -1.190 0.208"}, "largest_force_left_eV/Å": 0.01}, "electrons_in_r²SCAN": {"net_spin_μB": 0, "least_gap_within_one_spin_at_the_k_point_eV": 2.35, "energies_of_other_net_spins_above_it_unrelaxed_eV": {"2 μB": 1.86}}, "top_of_the_host's_phonon_bands_in_r²SCAN": "1117 cm⁻¹, from the force constants of a perfect cell of 180 sites. Those lack the long-range field of the longest longitudinal optical waves, which may lie higher, or in a gap. Without that field a gap among the optical bands can also close, and a mode in it then isn't listed.", "local_modes": [{"r²SCAN_wavenumber_cm⁻¹": 1529, "degeneracy": 1, "lies": "37% above the host's phonon bands", "shares_of_its_kinetic_energy": {"H#1": 0.97}, "moves_for_a_longest_of_1": {"H#1": "0.77 0.58 -0.26"}, "changes_of_bonds_with_those_moves": {"H#1–Hf#2": -0.98, "H#1–Hf#3": 0.43, "H#1–O#4": 1.0, "H#1–O#5": -0.33, "H#1–Si#6": -0.12, "H#1–O#7": -0.35}, "direction_of_H#1's_move": "75° from the c axis", "isotopes_in_r²SCAN": [{"change": "D in place of H at H#1", "no_value": "It then mixes with other modes, or no longer counts as local."}], "by_method_cm⁻¹": {"r²SCAN": 1529, "HSE06": 1560, "PBEsol": 1442, "RPBE": 1502}, "methods'_range_as_%_of_their_mean": 7.8}, {"r²SCAN_wavenumber_cm⁻¹": 1174, "degeneracy": 1, "lies": "5% above the host's phonon bands, but so near them that the longest longitudinal optical waves, which the cell lacks, may reach it", "shares_of_its_kinetic_energy": {"H#1": 0.77, "O#5": 0.11}, "moves_for_a_longest_of_1": {"H#1": "0.07 -0.53 -0.84", "O#5": "0.07 0.01 0.06"}, "changes_of_bonds_with_those_moves": {"H#1–Hf#3": 0.81, "H#1–O#4": 0.11, "H#1–O#5": 0.99, "H#1–Si#6": -0.34, "H#1–O#7": -0.28}, "direction_of_H#1's_move": "33° from the c axis", "isotopes_in_r²SCAN": [{"change": "D in place of H at H#1", "no_value": "It then mixes with other modes, or no longer counts as local."}, {"change": "¹⁸O in place of ¹⁶O at O#5", "wavenumber_cm⁻¹": 1168, "shift_cm⁻¹": -6.3}], "by_method_cm⁻¹": {"r²SCAN": 1174, "HSE06": 1177, "PBEsol": 1117, "RPBE": 1145}, "methods'_range_as_%_of_their_mean": 5.2}], "light_atoms_in_r²SCAN": [{"atom": "H#1", "neighbours_Å": {"Hf#2": 1.919, "Hf#3": 2.023, "O#4": 2.174, "O#5": 2.175, "Si#6": 2.202, "O#7": 2.361}, "principal_axes": [{"axis": "-0.77 -0.59 0.26", "force_constant_eV/Å²": 8.5, "own_wavenumber_cm⁻¹": 1514, "quartiles_cm⁻¹": [1530, 1530, 1530]}, {"axis": "-0.10 0.51 0.86", "force_constant_eV/Å²": 4.63, "own_wavenumber_cm⁻¹": 1118, "quartiles_cm⁻¹": [1170, 1170, 1170]}, {"axis": "-0.63 0.63 -0.45", "force_constant_eV/Å²": 3.49, "own_wavenumber_cm⁻¹": 970, "quartiles_cm⁻¹": [940, 990, 1020]}], "harmonic_zero_point_energy_saved_by_D_meV": 65}], "bonds_by_method_Å": {"H#1–Hf#2": {"r²SCAN": 1.919, "HSE06": 1.907, "PBEsol": 1.955, "RPBE": 1.934}}, "host_crystal": {"primitive_cell_Å": ["3.2906 3.2906 2.9854", "-3.2906 -3.2906 2.9854", "3.2906 -3.2906 -2.9854"], "supercell_matrices": {"96 sites": [[-2, 0, 0], [0, 0, -2], [-2, -2, -2]]}}, "run_times": ["r²SCAN relaxation, force constants and local modes, in VASP, in the small cell (96 atoms): 1,535 s on 16 vCPUs (Intel Xeon).", "HSE06 relaxation and displacements, in VASP, in the small cell (96 atoms): 3,682 s on 32 vCPUs (AMD EPYC).", "PBEsol relaxation and displacements, in VASP, in the small cell (96 atoms): 737 s on 16 vCPUs (Intel Xeon).", "RPBE relaxation and displacements, in VASP, in the small cell (96 atoms): 765 s on 16 vCPUs (Intel Xeon).", "r²SCAN single point at another spin, in VASP, in the small cell (96 atoms): 342 s on 16 vCPUs (Intel Xeon)."]}